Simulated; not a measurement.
{"formula": "AgCo5S8", "space_group": "F-43m", "property": "band gap", "method": {"name": "HSE06, without phonons or spin–orbit coupling", "program": "dft", "known_error": "In our tests HSE06 and r²SCAN disagreed on which magnets are half-metals, as on Co₂MnSi and Co₂FeSi, and we have no test of one spin's gap against measurement."}, "notes": ["HSE06 exaggerates a metal's splitting of the spins, and can make a half-metal of one that really has no such gap, or no moments.", "The calculation keeps the crystal's symmetry, so it could miss a gap that needs orbitals or charges to order, or atoms to pair.", "The remaining notes are on the crystal's structure and ground state.", "Without a U, r²SCAN can turn an insulating sulfide or selenide with moments into a metal, as r²SCAN did GaV₄S₈ in our tests, though most such metals had no gap in HSE06 either.", "r²SCAN can give a metal moments that are too large, or that the real one lacks, and can choose the wrong order."], "caution": "The crystal's structure or ground state is in some doubt; see the notes after the results.", "structure": {"cell": {"a": 9.583}, "sites": [["Ag", "4a", 0, 0, 0], ["Co", "4c", 0.25, 0.25, 0.25], ["Co", "16e", 0.6262, 0.6262, 0.6262], ["S", "16e", 0.3865, 0.3865, 0.3865], ["S", "16e", 0.8566, 0.8566, 0.8566]], "relaxed_in": "r²SCAN", "starting_structure": "a guess, made by putting other elements into a known structure and scaling its cell"}, "values": {"band_gap_eV": 0.0, "gap_of_one_spin_eV": 1.86}, "ground_state": {"method": "r²SCAN", "program": "dft", "energy_above_hull_meV_per_atom": 20, "band_gap_eV": 0.0, "magnetic_order": "ferromagnetic"}, "notes_on_the_results": {"notes": ["It is a half-metal in HSE06: the minority spin has a gap of 1.86 eV, with the Fermi level about 0.2 eV above the gap's lower edge.", "In r²SCAN it is a half-metal too.", "The remaining notes are on the crystal's structure and ground state.", "The Co ions lie on a symmetry axis and, by a rough count from the net moment, may have their d level partly filled. Uniform strains that split it led to no clearly lower state, but no run started from a Jahn–Teller distortion that alternates from ion to ion. So r²SCAN could have missed a gap that needs such a distortion, or an order of the orbitals or charges."]}, "run_times": {"this_property": ["HSE06 single point with band energies, 2 runs (14 atoms, 4×4×4 k-mesh, bands at 3 k-points, spin-polarised): 2.8 min each on 16 vCPUs (AMD EPYC).", "PBEsol+U single point, 2 runs (14 atoms, 16 k-points, spin-polarised): 9 to 11 s each on 4 vCPUs (AMD EPYC).", "PBEsol+U search for the lowest filling of the orbitals (14 atoms, 16 k-points, spin-polarised, light settings): 27 s on 4 vCPUs (AMD EPYC).", "Together these used 93 vCPU-minutes."]}}